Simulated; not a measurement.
{"series": "Re at the Σ5 (210)[001] symmetric tilt boundary of bcc metals", "what_changes": "the host", "about": "These values are gathered from the members' own records, and the series may have further members that aren't given here. A pair of members is compared in the methods that have both. The methods disagree on it if two put it in opposite orders, each by more than any stated margin, and it's otherwise too close to tell if one is within that margin. Signs are counted likewise. A percentage is null where the mean size is within the margin. Agreement between methods doesn't show that they're right.", "quantities": [{"quantity": "segregation energy, in eV: the guest's lowest form at the boundary less its lowest in the bulk, so negative where it's bound", "methods_and_checks": ["r²SCAN relaxations, from a learned potential's search, with the other methods as single points on those structures, scaled to their own lattices. They're at 0 K, with one guest in a small periodic cell. In our tests on 14 cases in metals, twice the area moved the lowest segregation energy by 0.04 eV on average (6% of the mean size, and at most 0.20 eV), and the change in the work of separation by 0.05 eV on average (5% of the mean size, and at most 0.39 eV). Harder searches on other potentials found a form over 0.05 eV lower, in the bulk or at the boundary, in none of 40 random cases, and on the faces in 1 of 40. This sort missed its lab check, of segregation energies in metals. Differences between guests' enthalpies in one metal were off by 0.43 eV, or 139% of their measured size. The median of three of our higher-energy boundaries stood for a polycrystal. Ours is the lowest site's energy at 0 K, while a measurement is made hot, and averages over many sites."], "members": [{"member": "Mo", "r²SCAN": -0.31, "PBEsol": -0.3, "RPBE": -0.29}, {"member": "W", "r²SCAN": -0.57, "PBEsol": -0.57, "RPBE": -0.56}], "agreement": {"margin": 0.05, "all methods": {"on_each_member's_sign": {"agree": 2, "disagree": 0}, "on_each_pair's_order": {"agree": 1, "disagree": 0}}, "PBEsol against r²SCAN": {"on_each_member's_sign": {"agree": 2, "disagree": 0}, "on_each_pair's_order": {"agree": 1, "disagree": 0}, "mean_difference": 0.005, "mean_absolute_difference_as_percent_of_the_mean_size": 1.1, "mean_absolute_difference_in_changes_between_members_as_percent_of_their_mean_size": 3.8}, "RPBE against r²SCAN": {"on_each_member's_sign": {"agree": 2, "disagree": 0}, "on_each_pair's_order": {"agree": 1, "disagree": 0}, "mean_difference": 0.015, "mean_absolute_difference_as_percent_of_the_mean_size": 3.4, "mean_absolute_difference_in_changes_between_members_as_percent_of_their_mean_size": 3.8}}}, {"quantity": "change in the ideal work of separation, in eV for each guest, when the boundary is parted into two free faces, with the guest in its lowest form on or just under either face", "methods_and_checks": ["r²SCAN relaxations, from a learned potential's search, with the other methods as single points on those structures, scaled to their own lattices. They're at 0 K, with one guest in a small periodic cell. In our tests on 14 cases in metals, twice the area moved the lowest segregation energy by 0.04 eV on average (6% of the mean size, and at most 0.20 eV), and the change in the work of separation by 0.05 eV on average (5% of the mean size, and at most 0.39 eV). Harder searches on other potentials found a form over 0.05 eV lower, in the bulk or at the boundary, in none of 40 random cases, and on the faces in 1 of 40. This sort passed its lab check, of the sign of a guest's effect on cohesion in metals. Most of those measurements are loose, and the size of the change is unchecked."], "members": [{"member": "Mo", "r²SCAN": 0.19, "PBEsol": 0.19, "RPBE": 0.17}, {"member": "W", "r²SCAN": 0.09, "PBEsol": 0.14, "RPBE": 0.05}], "agreement": {"margin": 0.05, "all methods": {"on_each_member's_sign": {"agree": 1, "disagree": 0, "too_close_to_tell": 1}, "on_each_pair's_order": {"agree": 0, "disagree": 0, "too_close_to_tell": 1}}, "PBEsol against r²SCAN": {"on_each_member's_sign": {"agree": 2, "disagree": 0}, "on_each_pair's_order": {"agree": 0, "disagree": 0, "too_close_to_tell": 1}, "mean_difference": 0.025, "mean_absolute_difference_as_percent_of_the_mean_size": 17.9, "mean_absolute_difference_in_changes_between_members_as_percent_of_their_mean_size": 50.0}, "RPBE against r²SCAN": {"on_each_member's_sign": {"agree": 1, "disagree": 0, "too_close_to_tell": 1}, "on_each_pair's_order": {"agree": 1, "disagree": 0}, "mean_difference": -0.03, "mean_absolute_difference_as_percent_of_the_mean_size": 21.4, "mean_absolute_difference_in_changes_between_members_as_percent_of_their_mean_size": 20.0}}}]}